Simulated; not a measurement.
{"property": "wetting of a surface by a metal: the energies of its first pseudomorphic layers", "metal": "Mg", "substrate": "bare TaC(100)", "series": ["Whole layers on bare TaC(100), by the metal", "Whole layers of Mg, by the substrate"], "slab": "The slab was cut from the bulk crystal, with 8 atomic layers. The lowest 2 are held at the bulk's places. Its cell has 16 atoms. ", "method": "Plane-wave PAW DFT, with a dipole correction, a 15×15 k-mesh and 0.15 eV of Gaussian smearing, from which the energies are extrapolated to none. r²SCAN+rVV10 (cutoff 450 eV) chose the structures. PBEsol (420 eV), rev-vdW-DF2 (420 eV) and RPBE (420 eV) relaxed those again wherever they give a value, with no wider search. All are on r²SCAN+rVV10's lattice. In the DFT code each final energy had a search for lower electronic states with collinear spins, which doesn't try every magnetic order. There is no spin–orbit, zero-point or thermal term, and no vibrations were calculated. The free atom is in each method's lowest state, which needn't be the real atom's.", "search": "Each layer has one atom in the face's smallest cell. It was relaxed from several symmetric places on each of the lowest stacks so far. Each method then relaxed the best again from a shifted start with no symmetry, while the other places may be saddles. The face's smallest cell allows nothing with a longer period, such as a slightly denser or looser layer, a dislocation, a ripple, or an alloy or antiferromagnetic order within a layer, any of which could lie lower. The clean face is unreconstructed too, which favours wetting where the real one reconstructs.", "definitions": "A layer's energy is the best stack's with it less the best without it, for each atom, over the unstrained bulk metal. If the first is negative, a whole layer is lower than large islands on this bare surface, so the metal wets it in equilibrium. If it's positive, this pseudomorphic layer alone doesn't wet.", "known_errors": "This method missed our own mark against measurements. In r²SCAN+rVV10 the first layer's sign gave the observed growth in 29 of 35 pairs, and wrongly said 'wets' in 1 and 'does not wet' in 5, while guessing that metals alone are wetted gets 29. Most of the latter misses are cobalt's. Real growth needn't be in equilibrium, and no nitride or carbide was among those pairs. On twelve of their own faces, metals' layers, which should be zero, were within 0.04 eV of it (about 1% of their cohesive energies). The smallest cell can hold a layer that isn't stable. ", "layers'_energies_over_the_bulk_metal_eV": {"layer 1": {"r²SCAN+rVV10": -0.28, "PBEsol": -0.27, "rev-vdW-DF2": -0.28, "RPBE": -0.08}, "layer 2": {"r²SCAN+rVV10": -0.03, "PBEsol": -0.02, "rev-vdW-DF2": -0.04, "RPBE": -0.02}, "layer 3": {"r²SCAN+rVV10": 0.04, "PBEsol": 0.03, "rev-vdW-DF2": 0.03, "RPBE": 0.04}}, "agreement_on_the_sign": {"layer 1": "all 4 methods agree", "layer 2": "too close to tell, as a value is within 0.04 eV of zero", "layer 3": "too close to tell, as a value is within 0.04 eV of zero"}, "first_layer's_change_of_the_surface_energy_J_per_m2": {"r²SCAN+rVV10": -0.45, "PBEsol": -0.44, "rev-vdW-DF2": -0.46, "RPBE": -0.12}, "first_layer's_binding_against_free_atoms_eV": {"r²SCAN+rVV10": 2.09, "PBEsol": 1.99, "rev-vdW-DF2": 1.66, "RPBE": 1.41}, "free_atom's_unpaired_electrons": {"r²SCAN+rVV10": 0.0, "PBEsol": 0.0, "rev-vdW-DF2": 0.0, "RPBE": 0.0}, "bulk_metal_cohesive_energy_eV": {"r²SCAN+rVV10": 1.82, "PBEsol": 1.72, "rev-vdW-DF2": 1.37, "RPBE": 1.33}, "in_r²SCAN+rVV10": {"surface_cell_ang": [[2.62, -1.747], [1.747, 2.62]], "bulk_metal": "hcp, with a = 3.177 Å and c = 5.141 Å", "principal_strains_of_the_layers_percent": {"against fcc (100) at the same volume per atom": [-0.6, -0.6]}, "clean_slab": {"work_function_eV": 3.68}, "with 1 layer": {"neighbours_beneath_from_the_first_layer_up": ["1 C at 2.21 Å, and straight above C at a depth of 2.21 Å"], "top_layer's_other_places_over_this_one_eV": {"1 Ta at 3.23 Å, and straight above Ta at a depth of 3.23 Å": 0.85}, "Hirshfeld_moments_from_the_first_layer_up_muB": [0.0], "work_function_eV": 3.38, "atoms_ang": ["Ta 0.000 0.000 2.000", "C 2.184 0.437 2.000", "C 0.000 0.000 4.227", "Ta 2.184 0.437 4.227", "Ta 0.000 0.000 6.451", "C 2.184 0.437 6.455", "C 0.000 0.000 8.655", "Ta 2.184 0.437 8.709", "Ta 0.000 0.000 10.884", "C 2.184 0.437 10.917", "C 0.000 0.000 13.128", "Ta 2.184 0.437 13.114", "Ta 0.000 0.000 15.361", "C 2.184 0.437 15.357", "Ta 2.184 0.437 17.486", "C 0.000 0.000 17.607", "Mg 0.000 0.000 19.817"]}, "with 2 layers": {"neighbours_beneath_from_the_first_layer_up": ["1 C at 2.22 Å, and straight above C at a depth of 2.22 Å", "4 Mg at 3.13 Å, and straight above Ta at a depth of 4.57 Å"], "Hirshfeld_moments_from_the_first_layer_up_muB": [0.0, 0.0], "work_function_eV": 3.62, "atoms_ang": ["Ta 0.000 0.000 2.000", "C 2.184 0.437 2.000", "C 0.000 0.000 4.227", "Ta 2.184 0.437 4.227", "Ta 0.000 0.000 6.460", "C 2.184 0.437 6.453", "C 0.000 0.000 8.660", "Ta 2.184 0.437 8.706", "Ta 0.000 0.000 10.881", "C 2.184 0.437 10.927", "C 0.000 0.000 13.125", "Ta 2.184 0.437 13.139", "Ta 0.000 0.000 15.360", "C 2.184 0.437 15.367", "Ta 2.184 0.437 17.486", "C 0.000 0.000 17.625", "Mg 0.000 0.000 19.849", "Mg 2.184 0.437 22.055"]}, "with 3 layers": {"neighbours_beneath_from_the_first_layer_up": ["1 C at 2.23 Å, and straight above C at a depth of 2.23 Å", "4 Mg at 3.15 Å, and straight above Ta at a depth of 4.59 Å", "4 Mg at 3.15 Å, and straight above Mg at a depth of 4.45 Å"], "Hirshfeld_moments_from_the_first_layer_up_muB": [0.0, 0.0, 0.0], "work_function_eV": 3.7, "atoms_ang": ["Ta 0.000 0.000 2.000", "C 2.184 0.437 2.000", "C 0.000 0.000 4.227", "Ta 2.184 0.437 4.227", "Ta 0.000 0.000 6.458", "C 2.184 0.437 6.453", "C 0.000 0.000 8.658", "Ta 2.184 0.437 8.705", "Ta 0.000 0.000 10.881", "C 2.184 0.437 10.923", "C 0.000 0.000 13.124", "Ta 2.183 0.437 13.132", "Ta 0.000 0.000 15.354", "C 2.183 0.437 15.362", "Ta 2.183 0.437 17.481", "C 0.000 0.000 17.621", "Mg 0.000 0.000 19.846", "Mg 2.184 0.437 22.068", "Mg 4.367 0.873 24.301"]}}, "run_times": ["r²SCAN+rVV10 relaxation of a clean slab (16 atoms): 367 s on 16 vCPUs (Intel Xeon).", "r²SCAN+rVV10 relaxation of whole layers, with the search for lower states, in the DFT code, 7 runs (17 to 19 atoms): 150 to 646 s each on 16 vCPUs (AMD EPYC, Intel Xeon).", "r²SCAN+rVV10 relaxation of whole layers from a shifted start, with no symmetry, in the DFT code, 7 runs (17 to 19 atoms): 67 to 140 s each on 16 vCPUs (AMD EPYC, Intel Xeon).", "PBEsol relaxation of a clean slab (16 atoms): 26 s on 16 vCPUs (Intel Xeon).", "PBEsol relaxation of whole layers, with the search for lower states, in the DFT code, 3 runs (17 to 19 atoms): 72 to 159 s each on 16 vCPUs (AMD EPYC, Intel Xeon).", "PBEsol relaxation of whole layers from a shifted start, with no symmetry, in the DFT code, 3 runs (17 to 19 atoms): 55 to 69 s each on 16 vCPUs (AMD EPYC, Intel Xeon).", "rev-vdW-DF2 relaxation of a clean slab (16 atoms): 38 s on 16 vCPUs (Intel Xeon).", "rev-vdW-DF2 relaxation of whole layers, with the search for lower states, in the DFT code, 3 runs (17 to 19 atoms): 94 to 143 s each on 16 vCPUs (AMD EPYC, Intel Xeon).", "rev-vdW-DF2 relaxation of whole layers from a shifted start, with no symmetry, in the DFT code, 3 runs (17 to 19 atoms): 50 to 103 s each on 16 vCPUs (AMD EPYC, Intel Xeon).", "RPBE relaxation of a clean slab (16 atoms): 18 s on 16 vCPUs (AMD EPYC).", "RPBE relaxation of whole layers, with the search for lower states, in the DFT code, 3 runs (17 to 19 atoms): 145 to 245 s each on 16 vCPUs (Intel Xeon).", "RPBE relaxation of whole layers from a shifted start, with no symmetry, in the DFT code, 3 runs (17 to 19 atoms): 47 to 70 s each on 16 vCPUs (AMD EPYC).", "r²SCAN+rVV10 single point of a clean slab, with the search for lower states, in the DFT code (16 atoms): 154 s on 16 vCPUs (AMD EPYC).", "r²SCAN+rVV10 states of a free atom in the DFT code (1 atoms): 36 s on 8 vCPUs (AMD EPYC).", "r²SCAN+rVV10 relaxation of a bulk metal in the DFT code (2 atoms): 15 s on 8 vCPUs (AMD EPYC).", "PBEsol single point of a clean slab, with the search for lower states, in the DFT code (16 atoms): 288 s on 16 vCPUs (Intel Xeon).", "PBEsol states of a free atom in the DFT code (1 atoms): 6 s on 8 vCPUs (AMD EPYC).", "PBEsol relaxation of a bulk metal in the DFT code (2 atoms): 7 s on 8 vCPUs (AMD EPYC).", "rev-vdW-DF2 single point of a clean slab, with the search for lower states, in the DFT code (16 atoms): 115 s on 16 vCPUs (AMD EPYC).", "rev-vdW-DF2 states of a free atom in the DFT code (1 atoms): 15 s on 8 vCPUs (AMD EPYC).", "rev-vdW-DF2 relaxation of a bulk metal in the DFT code (2 atoms): 13 s on 8 vCPUs (AMD EPYC).", "RPBE single point of a clean slab, with the search for lower states, in the DFT code (16 atoms): 131 s on 16 vCPUs (AMD EPYC).", "RPBE states of a free atom in the DFT code (1 atoms): 7 s on 8 vCPUs (AMD EPYC).", "RPBE relaxation of a bulk metal in the DFT code (2 atoms): 7 s on 8 vCPUs (AMD EPYC)."]}